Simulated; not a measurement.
{"material": "P2/c Lu₂WO₆(001) on Cc Cu₂SnS₃(010)", "family": "junctions of semiconductors and insulators", "design": {"substrate": "Cu2SnS3", "film": "Lu2WO6", "fit": 1}, "method": "One abrupt interface between two stoichiometric slabs in vacuum, at 0 K, with the film strained to the substrate. Indices are on the axes of each space group's standard setting. Each crystal was relaxed beforehand in r²SCAN+rVV10 in VASP. The learned potential PET-MAD ranked its faces and endings, and with D3 chose the arrangement, and but for magnetic metals and some other magnets set the film's thinning and inner displacements and each slab's far face, which DFT holds as they are. r²SCAN+rVV10 in our DFT code (PAW, 480 eV, dipole correction) relaxed up to 6 Å on each side of the interface, and the same atoms of each slab alone, for up to three pairs of endings. The values are those of the pair with the highest work of separation less the cost of its two cuts, which is the potential's less what the bare slabs gain in DFT. Band edges are those of the unstrained bulk crystals in HSE06, plus any spin–orbit shift from r²SCAN in VASP, lined up by the atoms' potentials in each slab's middle, and followed to the interface along any field there.", "check_against_measurements": {"summary": "The valence offsets were compared with published measurements on 103 pairs, whatever face was measured, and the conduction offsets on 40, many of them derived from measured gaps. They were 0.91 and 0.93 eV off (root mean square). Half of the valence offsets were within 0.38 eV, but 19 missed by over 1 eV, and the worst by 3.9 eV. Sorted afterwards, those with a face that is said to be made neutral by a partly filled plane, or with a warning of a field, did no better than predicting no change, and those with a gap of over 6 eV were about 1.2 eV off. The work and the dipole are unchecked. About a fifth of the library was added after this comparison: most of its magnets, ordered alloys and semimetals, every crystal of over 24 atoms, and those with Pr, Nd or a noble gas.", "properties": {"valence offset": {"bar": "missed, with a mean error in a change of 0.92 eV, against a bar of 0.35 and 1.76 for predicting no change", "least_change_taken_as_resolved": "0.95 eV"}, "conduction offset": {"bar": "missed, with a mean error in a change of 0.70 eV, against a bar of 0.35 and 1.42 for predicting no change", "least_change_taken_as_resolved": "0.95 eV"}}}, "known_limit": "Where our DFT code holds a lanthanide's 4f shell in the core, it uses pslibrary's PAW files with an added f projector. That projector was set by agreement with VASP, so a repeat in VASP isn't wholly independent. Our DFT code often warns that a k-mesh, which is shifted off Γ, lacks the crystal's symmetry. For 107 bulk crystals with that warning, the HSE06 gaps were within 0.1 eV of VASP's. Its effect on the slabs is untested.", "warnings": ["The 4f electrons of Lu are held in the core, as for a trivalent atom, by pslibrary's PAW files with an added f projector that was set by agreement with VASP.", "Only those faces of Lu₂WO₆ that have small cells were tried, so it may have one of lower energy.", "Nothing tests how far the two crystals would react in time, or whether this interface could be grown. Other faces, endings or oxygen contents can give very different values."], "caution": "Some of these results are doubtful; see the notes after them.", "substrate": {"formula": "Cu2SnS3", "space_group": "Cc", "lattice_lengths_A": [6.613, 11.466, 6.634], "face": "(010)", "cells_in_the_ending": 1, "outer_planes_before_relaxing": "CuSnS₂, Cu₂S₂ at 1.9 Å", "on_the_relaxed_bare_face": "each element's outermost atom lies at a depth of 0.0 Å for S, 0.7 Å for Cu and 0.8 Å for Sn", "hse06_gap_eV": 0.6, "r2scan_rvv10_gap_without_spin_orbit_coupling_eV": 0.04, "spin_orbit_coupling_included": true, "bare_ionisation_energy_eV": 5.6, "bare_electron_affinity_eV": 5.0}, "film": {"formula": "Lu2WO6", "space_group": "P2/c", "lattice_lengths_A": [7.454, 5.209, 11.105], "face": "(001)", "cells_in_the_ending": 1, "outer_planes_before_relaxing": "LuO₂, WO₂ at 0.6 Å, Lu₂O₂ at 2.0 Å, O₂ at 2.4 Å", "on_the_relaxed_bare_face": "each element's outermost atom lies at a depth of 0.0 Å for O, 0.2 Å for Lu and 0.7 Å for W", "note": "The lattice lengths are the unstrained crystal's, and the bare levels the strained film's.", "hse06_gap_eV": 4.74, "r2scan_rvv10_gap_without_spin_orbit_coupling_eV": 3.73, "spin_orbit_coupling_included": true, "bare_ionisation_energy_eV": 7.82, "bare_electron_affinity_eV": 3.08}, "fit": "2 cells of Lu₂WO₆(001) on 2 of Cu₂SnS₃(010), with [100] along [101], in 82.7 Å² and 240 atoms; the film is strained by +3.9% and +2.4% in the plane and −2.3% along its normal", "values": {"valence_offset_eV": -2.99, "conduction_offset_eV": 1.15, "work_of_separation_J_per_m2": 1.35, "shortest_distance_across_A": 1.97, "interface_dipole_eV": -0.77, "alignment": "straddling (type I), with the lower conduction edge in Cu₂SnS₃ and the higher valence edge in Cu₂SnS₃"}, "standard_errors": {}, "definitions": {"valence_offset_eV": "The film's valence edge less the substrate's.", "conduction_offset_eV": "The film's conduction edge less the substrate's.", "work_of_separation_J_per_m2": "The energy to part the interface into two relaxed slabs, with the film still strained.", "shortest_distance_across_A": "The shortest distance between an atom of the substrate and one of the film.", "interface_dipole_eV": "How far joining raises the film's levels against the substrate's, from where a common vacuum level puts them."}, "search": ["the learned potential PET-MAD, with D3's dispersion, relaxed 64 placings of 4 pairs of endings, and has a work of separation of 1.38 J/m² for this one", "Cu₂SnS₃ ends, before relaxing and in one cell of its face, in CuSnS₂, Cu₂S₂ at 1.9 Å", "Lu₂WO₆ ends, before relaxing and in one cell of its face, in LuO₂, WO₂ at 0.6 Å, Lu₂O₂ at 2.0 Å, O₂ at 2.4 Å"], "other_endings": ["in the same DFT with Lu₂WO₆ ending in O, LuO at 1.3 Å, WO₂ at 1.7 Å, Lu₂O₂ at 3.1 Å (the cut goes through a plane of LuO₂, and leaves it partly filled, with O), which ranks 0.26 J/m² behind: valence offset −2.76 eV, conduction offset +1.38 eV, dipole −0.41 eV and work of separation 1.07 J/m², with a bare ionisation energy of 7.95 eV for Lu₂WO₆ and O–Sn nearest across (its joined cell's furthest atom, of O, moved 1.03 Å; less sure, for next to no gap in the joined cell)", "in the same DFT with Cu₂SnS₃ ending in CuS, CuSnS₂ at 2.0 Å (the cut goes through a plane of Cu₂S₂, and leaves it partly filled, with CuS) and Lu₂WO₆ ending in O, LuO at 1.3 Å, WO₂ at 1.7 Å, Lu₂O₂ at 3.1 Å (the cut goes through a plane of LuO₂, and leaves it partly filled, with O), which ranks 0.38 J/m² behind: valence offset −2.20 eV, conduction offset +1.94 eV, dipole −0.06 eV and work of separation 0.97 J/m², with a bare ionisation energy of 5.80 eV for Cu₂SnS₃, a bare ionisation energy of 7.95 eV for Lu₂WO₆ and O–Cu nearest across (its joined cell's furthest atom, of S, moved 3.67 Å; less sure, for next to no gap in the joined cell and a rearranged joined cell)"], "bonding": "shortest distance across 1.97 Å (O–Cu, the film's atom first); contacts within 1.17 times their covalent radii and 0.7 Å of both atoms' shortest: O–Cu 1.2 per nm² at 1.97 Å, O–Sn 2.4 per nm² at 1.99–2.17 Å, W–S 2.4 per nm² at 2.56–2.57 Å, Lu–S 2.4 per nm² at 2.61–2.62 Å", "structure": {"cell_A": [[-4.388, 6.25, 0.0], [-8.837, -6.25, 0.0], [0.0, 0.0, 56.0]], "symbols": "Cu S S Sn S Cu Cu S Sn S S Cu Cu S S Sn S Cu Cu S Sn S S Cu Cu S S Sn S Cu Cu S Sn S S Cu Cu S S Sn S Cu Cu S Sn S S Cu Cu S S Sn S Cu Cu S Sn S S Cu Cu S S Sn S Cu Cu S Sn S S Cu Cu S S Sn S Cu Cu S Sn S S Cu Cu S S Sn S Cu Cu S Sn S S Cu O O Lu O W O O O Lu Lu O O W O O Lu O O O O Lu O W O O O Lu Lu O O W O O Lu O O O O Lu O W O O O Lu Lu O O W O O Lu O O O O Lu O W O O O Lu Lu O O W O O Lu O O O O Lu O W O O O Lu Lu O O W O O Lu O O O O Lu O W O O O Lu Lu O O W O O Lu O O O O Lu O W O O O Lu Lu O O W O O Lu O O O O Lu O W O O O Lu Lu O O W O O Lu O O", "substrate_atoms": 96, "positions_from_the_learned_potential_A": [[-8.49, -5.97, 7.32], [-8.68, -3.86, 6.65], [-10.97, -0.59, 6.59], [-10.73, -2.85, 7.27], [-7.78, -0.8, 8.56], [-5.5, 3.14, 8.59], [-3.36, -0.04, 8.59], [-3.37, 2.29, 8.79], [-13.15, -0.06, 10.47], [-8.86, -3.8, 10.52], [-10.86, -0.77, 10.58], [-11.06, -3.06, 10.57], [-3.33, 0.07, 12.48], [-3.13, 2.35, 12.51], [-7.75, -0.66, 12.57], [-5.42, 3.09, 12.61], [-11.05, -0.79, 14.28], [-10.98, -3.07, 14.39], [-6.56, 0.06, 14.42], [-8.86, -3.91, 14.54], [-9.84, -0.04, 16.2], [-3.33, 2.46, 16.24], [-7.55, -0.77, 16.3], [-7.75, -3.05, 16.34], [-8.86, -6.18, 18.21], [-8.66, -3.9, 18.25], [-11.05, -0.66, 18.31], [-10.95, -3.16, 18.34], [-7.75, -0.79, 20.01], [-5.45, 3.18, 20.13], [-3.25, 0.06, 20.15], [-3.33, 2.34, 20.27], [-13.14, -0.04, 21.94], [-8.86, -3.79, 21.97], [-10.85, -0.77, 22.03], [-11.05, -3.05, 22.07], [-3.38, 0.01, 24.01], [-3.16, 2.3, 23.9], [-7.79, -0.7, 23.96], [-5.42, 3.09, 24.08], [-11.09, -0.75, 25.83], [-10.83, -2.96, 25.58], [-6.48, 0.08, 25.7], [-8.85, -3.95, 25.99], [-10.05, 0.01, 27.94], [-3.16, 2.47, 27.35], [-7.79, -0.77, 27.32], [-7.81, -3.05, 27.75], [-6.26, 0.28, 7.32], [-6.45, 2.39, 6.65], [-4.36, -0.59, 6.59], [-4.12, -2.85, 7.27], [-1.16, -0.8, 8.56], [-7.73, -3.11, 8.59], [-9.97, -0.04, 8.59], [-9.98, 2.29, 8.79], [-6.54, -0.06, 10.47], [-6.63, 2.45, 10.52], [-4.25, -0.77, 10.58], [-4.45, -3.06, 10.57], [-9.94, 0.07, 12.48], [-9.74, 2.35, 12.51], [-1.13, -0.66, 12.57], [-7.64, -3.16, 12.61], [-4.44, -0.79, 14.28], [-4.37, -3.07, 14.39], [-8.78, -6.19, 14.42], [-6.64, 2.34, 14.54], [-3.22, -0.04, 16.2], [-5.55, -3.79, 16.24], [-5.32, 5.48, 16.3], [-5.52, 3.2, 16.34], [-6.64, 0.07, 18.21], [-6.44, 2.35, 18.25], [-4.44, -0.66, 18.31], [-8.72, 3.09, 18.34], [-1.14, -0.79, 20.01], [-7.67, -3.07, 20.13], [-9.87, 0.06, 20.15], [-5.55, -3.91, 20.27], [-6.53, -0.04, 21.94], [-6.63, 2.46, 21.97], [-4.24, -0.77, 22.03], [-4.44, -3.05, 22.07], [-10.0, 0.05, 24.01], [-9.73, 2.33, 23.97], [-1.15, -0.66, 24.04], [-7.62, -3.2, 24.08], [-4.47, -0.9, 25.82], [-8.88, 3.07, 25.96], [-8.81, -6.22, 25.91], [-6.74, 2.3, 25.92], [-3.25, 0.06, 27.66], [-5.61, -3.83, 27.84], [-5.37, 5.38, 27.78], [-5.23, 3.25, 27.21], [-3.81, 4.09, 49.25], [-9.27, -4.35, 49.32], [-4.82, 2.37, 49.09], [-3.17, 0.76, 49.04], [-3.18, -1.12, 48.68], [-6.7, 3.75, 49.41], [-5.87, 0.95, 47.65], [-1.61, -0.63, 47.5], [-3.69, 4.96, 47.39], [-1.82, 1.75, 47.49], [-4.03, 2.71, 47.07], [-3.92, -1.88, 47.11], [-5.04, 1.5, 45.89], [-6.45, 2.71, 45.9], [-3.14, 0.81, 45.82], [-2.45, -1.31, 45.51], [-10.06, -3.36, 45.5], [-4.64, 4.85, 45.25], [-4.68, 1.99, 44.13], [-3.81, -2.26, 43.99], [-2.42, 1.97, 43.89], [-1.83, -0.19, 43.61], [-4.3, 5.36, 43.51], [-11.72, -2.07, 43.51], [-9.77, -3.68, 42.36], [-5.25, 4.17, 42.29], [-5.65, 1.84, 42.08], [-3.2, -1.12, 42.08], [-3.3, 1.45, 41.87], [-12.22, -0.21, 41.81], [-1.9, 1.94, 40.65], [-11.31, -2.55, 40.63], [-1.89, -0.14, 40.55], [-4.45, 4.85, 40.27], [-4.52, -1.28, 40.16], [-5.16, 2.72, 40.03], [-2.47, 1.77, 38.89], [-11.95, -0.5, 38.76], [-3.17, -0.37, 38.64], [-5.74, 4.61, 38.37], [-5.72, 2.54, 38.27], [-5.15, 0.78, 38.28], [-4.24, -1.56, 37.11], [-4.32, 3.04, 37.04], [-1.98, 2.64, 36.84], [-4.42, 5.59, 36.84], [-2.38, 0.31, 36.63], [-6.69, 1.91, 36.56], [-3.32, -0.88, 35.41], [-4.75, 0.3, 35.4], [-5.79, 4.67, 35.31], [-5.2, 2.51, 35.03], [-8.26, -5.76, 34.92], [-2.94, 2.49, 34.79], [-2.97, -0.41, 33.63], [-6.43, 1.59, 33.44], [-0.75, -0.45, 33.41], [-4.51, 3.67, 33.1], [-2.58, 2.97, 33.05], [-10.0, -4.47, 33.0], [-12.44, 0.04, 31.77], [-3.58, 1.78, 31.84], [-3.97, -0.57, 31.54], [-5.84, 2.73, 31.48], [-1.62, -1.02, 31.3], [-10.5, -2.63, 31.3], [-4.47, 5.69, 30.19], [-9.62, -5.12, 29.96], [-4.35, 3.8, 30.11], [-2.67, 2.33, 29.91], [-7.21, 2.55, 29.59], [-3.64, 0.37, 29.58], [-8.23, 0.96, 49.25], [-4.85, -1.22, 49.32], [-9.24, -0.76, 49.09], [-7.59, -2.36, 49.04], [-7.6, -4.24, 48.68], [-11.12, 0.63, 49.41], [-10.29, -2.17, 47.65], [-6.03, -3.75, 47.5], [-8.11, 1.83, 47.39], [-6.24, -1.37, 47.49], [-8.45, -0.42, 47.07], [-8.34, -5.01, 47.11], [-9.46, -1.62, 45.89], [-10.87, -0.42, 45.9], [-7.56, -2.32, 45.82], [-6.87, -4.44, 45.51], [-5.64, -0.23, 45.5], [-9.06, 1.73, 45.25], [-9.09, -1.13, 44.13], [-8.23, -5.39, 43.99], [-6.84, -1.16, 43.89], [-6.25, -3.31, 43.61], [-8.72, 2.24, 43.51], [-7.3, 1.06, 43.51], [-5.36, -0.56, 42.36], [-9.67, 1.05, 42.29], [-10.06, -1.29, 42.08], [-7.62, -4.24, 42.08], [-7.72, -1.68, 41.87], [-7.8, 2.92, 41.81], [-6.32, -1.18, 40.65], [-6.89, 0.58, 40.63], [-6.3, -3.26, 40.55], [-8.87, 1.72, 40.27], [-8.94, -4.4, 40.16], [-9.57, -0.41, 40.03], [-6.89, -1.36, 38.89], [-7.53, 2.62, 38.76], [-7.59, -3.49, 38.64], [-10.16, 1.49, 38.37], [-10.14, -0.59, 38.27], [-9.57, -2.35, 38.28], [-8.66, -4.69, 37.11], [-8.74, -0.09, 37.04], [-6.4, -0.48, 36.84], [-8.84, 2.47, 36.84], [-6.8, -2.82, 36.63], [-11.1, -1.22, 36.56], [-7.74, -4.01, 35.41], [-9.16, -2.83, 35.4], [-10.21, 1.55, 35.31], [-9.62, -0.62, 35.03], [-3.84, -2.63, 34.92], [-7.36, -0.64, 34.79], [-7.39, -3.53, 33.64], [-10.85, -1.55, 33.46], [-5.17, -3.57, 33.41], [-8.92, 0.56, 33.12], [-6.99, -0.15, 33.05], [-5.57, -1.33, 33.02], [-8.07, 3.23, 31.81], [-8.0, -1.32, 31.88], [-8.35, -3.66, 31.52], [-10.19, -0.38, 31.53], [-6.0, -4.2, 31.35], [-6.1, 0.46, 31.28], [-8.91, 2.58, 30.15], [-5.13, -1.93, 29.95], [-8.94, 0.54, 29.9], [-7.13, -0.9, 29.84], [-11.5, -0.43, 29.45], [-8.09, -2.75, 29.67]], "relaxed_positions_A": [[-8.49, -5.97, 7.32], [-8.68, -3.86, 6.65], [-10.97, -0.59, 6.59], [-10.73, -2.85, 7.27], [-7.78, -0.8, 8.56], [-5.5, 3.14, 8.59], [-3.36, -0.04, 8.59], [-3.37, 2.29, 8.79], [-13.15, -0.06, 10.47], [-8.86, -3.8, 10.52], [-10.86, -0.77, 10.58], [-11.06, -3.06, 10.57], [-3.33, 0.07, 12.48], [-3.13, 2.35, 12.51], [-7.75, -0.66, 12.57], [-5.42, 3.09, 12.61], [-11.05, -0.79, 14.28], [-10.98, -3.07, 14.39], [-6.56, 0.06, 14.42], [-8.86, -3.91, 14.54], [-9.84, -0.04, 16.2], [-3.33, 2.46, 16.24], [-7.55, -0.77, 16.3], [-7.75, -3.05, 16.34], [-8.86, -6.18, 18.21], [-8.66, -3.9, 18.25], [-11.05, -0.66, 18.31], [-10.95, -3.16, 18.34], [-7.75, -0.79, 20.01], [-5.45, 3.18, 20.13], [-3.25, 0.06, 20.15], [-3.33, 2.34, 20.27], [-13.14, -0.04, 21.94], [-8.86, -3.79, 21.97], [-10.85, -0.77, 22.03], [-11.05, -3.05, 22.07], [-3.39, 0.02, 24.01], [-3.14, 2.3, 23.91], [-7.77, -0.7, 23.98], [-5.41, 3.1, 24.07], [-11.09, -0.71, 25.76], [-10.85, -2.94, 25.59], [-6.47, 0.09, 25.69], [-8.86, -3.93, 26.05], [-10.08, 0.0, 27.88], [-3.17, 2.51, 27.39], [-7.78, -0.73, 27.36], [-7.78, -3.03, 27.77], [-6.26, 0.28, 7.32], [-6.45, 2.39, 6.65], [-4.36, -0.59, 6.59], [-4.12, -2.85, 7.27], [-1.16, -0.8, 8.56], [-7.73, -3.11, 8.59], [-9.97, -0.04, 8.59], [-9.98, 2.29, 8.79], [-6.54, -0.06, 10.47], [-6.63, 2.45, 10.52], [-4.25, -0.77, 10.58], [-4.45, -3.06, 10.57], [-9.94, 0.07, 12.48], [-9.74, 2.35, 12.51], [-1.13, -0.66, 12.57], [-7.64, -3.16, 12.61], [-4.44, -0.79, 14.28], [-4.37, -3.07, 14.39], [-8.78, -6.19, 14.42], [-6.64, 2.34, 14.54], [-3.22, -0.04, 16.2], [-5.55, -3.79, 16.24], [-5.32, 5.48, 16.3], [-5.52, 3.2, 16.34], [-6.64, 0.07, 18.21], [-6.44, 2.35, 18.25], [-4.44, -0.66, 18.31], [-8.72, 3.09, 18.34], [-1.14, -0.79, 20.01], [-7.67, -3.07, 20.13], [-9.87, 0.06, 20.15], [-5.55, -3.91, 20.27], [-6.53, -0.04, 21.94], [-6.63, 2.46, 21.97], [-4.24, -0.77, 22.03], [-4.44, -3.05, 22.07], [-9.95, 0.08, 23.95], [-9.73, 2.36, 23.99], [-1.17, -0.65, 24.05], [-7.64, -3.21, 24.1], [-4.45, -0.88, 25.85], [-8.88, 3.09, 25.98], [-8.82, -6.21, 25.91], [-6.74, 2.31, 25.93], [-3.21, 0.1, 27.68], [-5.58, -3.81, 27.89], [-5.33, 5.38, 27.81], [-5.25, 3.25, 27.23], [-3.78, 4.11, 49.22], [-9.24, -4.33, 49.3], [-4.79, 2.38, 49.07], [-3.14, 0.78, 49.02], [-3.15, -1.1, 48.65], [-6.67, 3.77, 49.38], [-5.85, 0.97, 47.62], [-1.58, -0.61, 47.47], [-3.66, 4.97, 47.37], [-1.79, 1.77, 47.47], [-4.0, 2.72, 47.05], [-3.89, -1.86, 47.08], [-5.02, 1.52, 45.87], [-6.42, 2.72, 45.88], [-3.11, 0.82, 45.79], [-2.42, -1.29, 45.48], [-10.03, -3.34, 45.47], [-4.61, 4.87, 45.23], [-4.65, 2.01, 44.1], [-3.79, -2.25, 43.97], [-2.39, 1.99, 43.86], [-1.8, -0.17, 43.58], [-4.27, 5.38, 43.48], [-11.69, -2.05, 43.49], [-9.74, -3.66, 42.33], [-5.22, 4.19, 42.27], [-5.62, 1.86, 42.06], [-3.17, -1.1, 42.05], [-3.27, 1.46, 41.85], [-12.19, -0.19, 41.78], [-1.87, 1.96, 40.62], [-11.28, -2.53, 40.61], [-1.86, -0.12, 40.53], [-4.42, 4.86, 40.25], [-4.49, -1.26, 40.13], [-5.13, 2.73, 40.0], [-2.44, 1.78, 38.86], [-11.92, -0.48, 38.73], [-3.14, -0.35, 38.62], [-5.71, 4.63, 38.34], [-5.69, 2.55, 38.24], [-5.12, 0.8, 38.26], [-4.21, -1.55, 37.08], [-4.29, 3.05, 37.02], [-1.95, 2.66, 36.81], [-4.39, 5.61, 36.81], [-2.35, 0.33, 36.6], [-6.66, 1.92, 36.53], [-3.29, -0.87, 35.38], [-4.72, 0.31, 35.38], [-5.76, 4.69, 35.29], [-5.17, 2.53, 35.0], [-8.23, -5.74, 34.9], [-2.91, 2.51, 34.77], [-2.94, -0.39, 33.62], [-6.38, 1.61, 33.44], [-0.73, -0.43, 33.38], [-4.48, 3.69, 33.11], [-2.56, 3.0, 33.02], [-9.99, -4.46, 32.98], [-12.41, 0.05, 31.8], [-3.57, 1.78, 31.84], [-3.94, -0.58, 31.53], [-5.8, 2.74, 31.49], [-1.6, -1.01, 31.33], [-10.49, -2.62, 31.31], [-4.44, 5.7, 30.2], [-9.59, -5.08, 30.02], [-4.31, 3.81, 30.15], [-2.65, 2.33, 29.94], [-7.15, 2.62, 29.64], [-3.6, 0.38, 29.61], [-8.2, 0.98, 49.22], [-4.82, -1.21, 49.3], [-9.21, -0.74, 49.07], [-7.56, -2.35, 49.02], [-7.57, -4.23, 48.65], [-11.09, 0.64, 49.38], [-10.26, -2.15, 47.62], [-6.0, -3.74, 47.47], [-8.08, 1.85, 47.37], [-6.21, -1.35, 47.47], [-8.42, -0.4, 47.05], [-8.31, -4.99, 47.08], [-9.43, -1.61, 45.87], [-10.84, -0.4, 45.88], [-7.53, -2.3, 45.79], [-6.84, -4.42, 45.48], [-5.61, -0.21, 45.47], [-9.03, 1.75, 45.23], [-9.06, -1.12, 44.1], [-8.2, -5.37, 43.97], [-6.81, -1.14, 43.86], [-6.22, -3.3, 43.58], [-8.69, 2.26, 43.48], [-7.27, 1.07, 43.49], [-5.33, -0.54, 42.33], [-9.64, 1.06, 42.27], [-10.03, -1.27, 42.06], [-7.59, -4.22, 42.05], [-7.69, -1.66, 41.85], [-7.77, 2.93, 41.78], [-6.29, -1.16, 40.62], [-6.86, 0.6, 40.61], [-6.28, -3.24, 40.53], [-8.84, 1.74, 40.25], [-8.91, -4.38, 40.13], [-9.54, -0.39, 40.0], [-6.86, -1.34, 38.86], [-7.5, 2.64, 38.73], [-7.56, -3.47, 38.62], [-10.13, 1.51, 38.34], [-10.11, -0.57, 38.24], [-9.54, -2.33, 38.26], [-8.63, -4.67, 37.08], [-8.71, -0.07, 37.02], [-6.37, -0.47, 36.81], [-8.81, 2.49, 36.81], [-6.77, -2.8, 36.6], [-11.08, -1.2, 36.53], [-7.71, -3.99, 35.38], [-9.14, -2.81, 35.38], [-10.18, 1.56, 35.29], [-9.59, -0.6, 35.0], [-3.81, -2.62, 34.9], [-7.33, -0.62, 34.77], [-7.36, -3.5, 33.63], [-10.81, -1.52, 33.47], [-5.15, -3.55, 33.38], [-8.89, 0.58, 33.12], [-6.97, -0.13, 33.02], [-5.55, -1.33, 33.0], [-8.03, 3.24, 31.85], [-7.99, -1.32, 31.87], [-8.32, -3.66, 31.51], [-10.17, -0.36, 31.54], [-6.0, -4.17, 31.39], [-6.08, 0.47, 31.28], [-8.86, 2.57, 30.18], [-5.11, -1.92, 30.01], [-8.85, 0.6, 30.02], [-7.1, -0.92, 29.87], [-11.46, -0.42, 29.5], [-8.08, -2.73, 29.7]], "largest_force_eV_per_A": 0.023}, "notes_on_the_results": {"warnings": ["r²SCAN all but closes Cu₂SnS₃'s gap, so its edges are less sure.", "In the slab of Lu₂WO₆, the elements' potentials have shifted from the bulk's by amounts that differ by 0.41 eV, and their mean places its edges."]}, "run_times": ["structure search with the learned potential PET-MAD and D3 (240 atoms): 1,277 s on 16 vCPUs (AMD EPYC).", "r²SCAN+rVV10 potentials and edges of a bulk crystal in our DFT code (12 atoms): 27 s on 16 vCPUs (Intel Xeon).", "HSE06 band edges of a bulk crystal in our DFT code (12 atoms): 27 s on 16 vCPUs (AMD EPYC).", "r²SCAN+rVV10 potentials and edges of a bulk crystal in our DFT code (36 atoms): 31 s on 16 vCPUs (AMD EPYC).", "HSE06 band edges of a bulk crystal in our DFT code (36 atoms): 98 s on 60 vCPUs (AMD EPYC).", "r²SCAN+rVV10 relaxation of a slab in our DFT code, 8 runs (144 to 240 atoms): 479 to 11,968 s each on 16 vCPUs (Intel Xeon).", "r²SCAN+rVV10 single point of a slab in our DFT code, 3 runs (144 to 240 atoms): 389 to 5,639 s each on 16 vCPUs (Intel Xeon).", "r²SCAN+rVV10 relaxation of a slab in our DFT code, 2 runs (96 atoms): 93 to 114 s each on 16 vCPUs (Intel Xeon).", "r²SCAN+rVV10 single point of a slab in our DFT code, 2 runs (96 atoms): 83 to 108 s each on 16 vCPUs (AMD EPYC, Intel Xeon).", "r²SCAN+rVV10 single point of a slab in our DFT code, 2 runs (240 atoms): 2,294 to 2,513 s each on 60 vCPUs (Intel Xeon)."]}